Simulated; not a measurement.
{"material": "P4₂/mnm SnO₂(100) on P-4m2 AlInP₂(112) [zincblende (110)]", "family": "junctions of semiconductors and insulators", "design": {"substrate": "AlInP2", "film": "SnO2", "fit": 1}, "method": "One abrupt interface between two stoichiometric slabs in vacuum, at 0 K, with the film strained to the substrate. Indices are on the axes of each space group's standard setting. Each crystal was relaxed beforehand in r²SCAN+rVV10 in VASP. The learned potential PET-MAD ranked its faces and endings, and with D3 chose the arrangement, and but for magnetic metals and some other magnets set the film's thinning and inner displacements and each slab's far face, which DFT holds as they are. r²SCAN+rVV10 in our DFT code (PAW, 480 eV, dipole correction) relaxed up to 6 Å on each side of the interface, and the same atoms of each slab alone, for up to three pairs of endings. The values are those of the pair with the highest work of separation less the cost of its two cuts, which is the potential's less what the bare slabs gain in DFT. Band edges are those of the unstrained bulk crystals in HSE06, plus any spin–orbit shift from r²SCAN in VASP, lined up by the atoms' potentials in each slab's middle, and followed to the interface along any field there.", "check_against_measurements": {"summary": "The valence offsets were compared with published measurements on 103 pairs, whatever face was measured, and the conduction offsets on 40, many of them derived from measured gaps. They were 0.91 and 0.93 eV off (root mean square). Half of the valence offsets were within 0.38 eV, but 19 missed by over 1 eV, and the worst by 3.9 eV. Sorted afterwards, those with a face that is said to be made neutral by a partly filled plane, or with a warning of a field, did no better than predicting no change, and those with a gap of over 6 eV were about 1.2 eV off. The work and the dipole are unchecked. About a fifth of the library was added after this comparison: most of its magnets, ordered alloys and semimetals, every crystal of over 24 atoms, and those with Pr, Nd or a noble gas.", "properties": {"valence offset": {"bar": "missed, with a mean error in a change of 0.92 eV, against a bar of 0.35 and 1.76 for predicting no change", "least_change_taken_as_resolved": "0.95 eV"}, "conduction offset": {"bar": "missed, with a mean error in a change of 0.70 eV, against a bar of 0.35 and 1.42 for predicting no change", "least_change_taken_as_resolved": "0.95 eV"}}}, "warnings": ["AlInP₂ is a small ordered cell, which stands for a crystal whose mixed atoms are usually disordered. Its gap and band edges may differ from a random one's by a few tenths of an eV.", "Nothing tests how far the two crystals would react in time, or whether this interface could be grown. Other faces, endings or oxygen contents can give very different values."], "caution": "Some of these results are doubtful; see the notes after them.", "substrate": {"formula": "AlInP2", "space_group": "P-4m2", "lattice_lengths_A": [4.0, 4.0, 5.688], "face": "(112)", "cells_in_the_ending": 1, "outer_planes_before_relaxing": "AlInP₂, AlInP₂ at 2.1 Å", "on_the_relaxed_bare_face": "each element's outermost atom lies at a depth of 0.0 Å for P, 0.7 Å for In and 0.7 Å for Al", "hse06_gap_eV": 2.19, "r2scan_rvv10_gap_without_spin_orbit_coupling_eV": 1.84, "spin_orbit_coupling_included": true, "bare_ionisation_energy_eV": 5.84, "bare_electron_affinity_eV": 3.65}, "film": {"formula": "SnO2", "space_group": "P4_2/mnm", "lattice_lengths_A": [4.752, 4.752, 3.205], "face": "(100)", "cells_in_the_ending": 1, "outer_planes_before_relaxing": "O, Sn at 0.9 Å, O at 1.8 Å, O at 2.4 Å", "on_the_relaxed_bare_face": "each element's outermost atom lies at a depth of 0.0 Å for O and 1.0 Å for Sn", "note": "The lattice lengths are the unstrained crystal's, and the bare levels the strained film's.", "hse06_gap_eV": 2.85, "r2scan_rvv10_gap_without_spin_orbit_coupling_eV": 1.75, "spin_orbit_coupling_included": true, "bare_ionisation_energy_eV": 9.12, "bare_electron_affinity_eV": 6.27}, "fit": "3 cells of SnO₂(100) on 1 of AlInP₂(112), with [01-1] along [1-10], in 45.4 Å² and 108 atoms; the film is strained by +2.1% and −2.7% in the plane and +0.6% along its normal", "values": {"valence_offset_eV": -2.84, "conduction_offset_eV": -2.18, "work_of_separation_J_per_m2": 1.43, "shortest_distance_across_A": 1.68, "interface_dipole_eV": 0.44, "alignment": "staggered (type II), with the lower conduction edge in SnO₂ and the higher valence edge in AlInP₂"}, "standard_errors": {"valence_offset_eV": 0.2, "conduction_offset_eV": 0.2, "interface_dipole_eV": 0.2}, "definitions": {"valence_offset_eV": "The film's valence edge less the substrate's.", "conduction_offset_eV": "The film's conduction edge less the substrate's.", "work_of_separation_J_per_m2": "The energy to part the interface into two relaxed slabs, with the film still strained.", "shortest_distance_across_A": "The shortest distance between an atom of the substrate and one of the film.", "interface_dipole_eV": "How far joining raises the film's levels against the substrate's, from where a common vacuum level puts them.", "standard_errors": "Rough allowances for tied endings, a field in a slab, charge in r²SCAN's bands or a semimetal's gap on the k-mesh. They aren't statistical, and leave out the method's own error."}, "search": ["the learned potential PET-MAD, with D3's dispersion, relaxed 32 placings, and has a work of separation of 1.48 J/m² for this one", "AlInP₂ ends, before relaxing and in one cell of its face, in AlInP₂, AlInP₂ at 2.1 Å", "SnO₂ ends, before relaxing and in one cell of its face, in O, Sn at 0.9 Å, O at 1.8 Å, O at 2.4 Å", "AlInP₂'s indices are on its ordered cell's axes, and its (112) is the (110) face of its parent zincblende"], "other_endings": [], "bonding": "shortest distance across 1.68 Å (O–P, the film's atom first); contacts within 1.17 times their covalent radii and 0.7 Å of both atoms' shortest: O–P 2.2 per nm² at 1.68 Å, O–Al 2.2 per nm² at 1.81 Å, O–In 2.2 per nm² at 2.15 Å", "structure": {"cell_A": [[5.656, 0.0, 0.0], [0.0, 8.022, 0.0], [0.0, 0.0, 50.4]], "symbols": "P In Al P P In Al P P In Al P P In Al P P In Al P P In Al P P In Al P P In Al P P In Al P O Sn O O Sn O O Sn O O Sn O O Sn O O Sn O O Sn O O Sn O O Sn O O Sn O O Sn O O Sn O O Sn O O Sn O O Sn O O Sn O O Sn O O Sn O O Sn O O Sn O O Sn O O Sn O O Sn O O Sn O", "substrate_atoms": 36, "positions_from_the_learned_potential_A": [[4.18, 5.84, 6.81], [5.26, 7.99, 7.49], [5.23, 3.91, 7.53], [3.98, 2.04, 6.97], [1.39, 3.85, 9.01], [2.83, 5.94, 8.98], [2.82, 1.95, 9.03], [1.42, 0.02, 9.2], [4.22, 1.86, 10.99], [5.63, 3.96, 11.13], [5.64, 7.96, 11.12], [4.2, 6.05, 11.16], [1.41, 7.88, 13.01], [2.83, 1.95, 13.1], [2.83, 5.96, 13.1], [1.41, 4.05, 13.19], [4.24, 5.88, 15.01], [5.66, 7.98, 15.1], [-0.0, 3.97, 15.1], [4.24, 2.05, 15.19], [1.41, 3.89, 17.02], [2.83, 5.98, 17.11], [2.83, 1.97, 17.11], [1.41, 0.06, 17.2], [4.2, 1.87, 19.05], [5.64, 3.95, 19.11], [0.0, 8.01, 19.12], [4.28, 6.09, 19.16], [1.38, 7.88, 21.04], [2.8, 1.93, 21.21], [2.87, 6.02, 21.07], [1.5, 4.1, 21.12], [3.94, 5.76, 23.09], [5.59, 7.65, 23.17], [5.61, 4.19, 22.88], [4.59, 2.06, 23.07], [4.71, 7.27, 43.59], [0.49, 0.24, 42.57], [0.43, 6.3, 41.71], [5.08, 0.99, 41.03], [3.37, 0.2, 40.15], [1.68, 7.41, 39.24], [4.52, 7.4, 38.68], [0.53, 0.2, 37.76], [0.3, 6.39, 36.81], [5.01, 1.04, 36.32], [3.36, 0.2, 35.37], [1.71, 7.38, 34.43], [4.54, 7.39, 33.93], [0.53, 0.2, 32.98], [0.3, 6.39, 32.03], [5.01, 1.04, 31.54], [3.36, 0.2, 30.59], [1.72, 7.38, 29.6], [4.52, 7.44, 29.09], [0.56, 0.2, 28.15], [0.23, 6.36, 27.23], [5.12, 1.05, 26.65], [3.26, 0.13, 25.55], [1.3, 7.18, 24.72], [0.94, 1.92, 43.59], [2.37, 2.91, 42.57], [2.31, 0.95, 41.71], [1.31, 3.66, 41.03], [5.25, 2.87, 40.15], [3.57, 2.06, 39.24], [0.74, 2.06, 38.68], [2.42, 2.87, 37.76], [2.19, 1.04, 36.81], [1.24, 3.71, 36.32], [5.25, 2.87, 35.37], [3.59, 2.04, 34.43], [0.76, 2.04, 33.93], [2.42, 2.87, 32.98], [2.19, 1.04, 32.03], [1.24, 3.71, 31.54], [5.25, 2.87, 30.59], [3.61, 2.03, 29.64], [0.75, 2.04, 29.11], [2.44, 2.84, 28.24], [2.21, 1.05, 27.18], [1.26, 3.77, 26.88], [5.33, 2.89, 25.99], [3.95, 2.5, 24.53], [2.83, 4.59, 43.59], [4.26, 5.59, 42.57], [4.2, 3.62, 41.71], [3.2, 6.34, 41.03], [1.48, 5.54, 40.15], [5.45, 4.73, 39.24], [2.63, 4.73, 38.68], [4.3, 5.55, 37.76], [4.07, 3.71, 36.81], [3.13, 6.39, 36.32], [1.48, 5.55, 35.37], [5.48, 4.71, 34.43], [2.65, 4.71, 33.93], [4.3, 5.55, 32.98], [4.07, 3.71, 32.03], [3.13, 6.39, 31.54], [1.48, 5.55, 30.59], [5.47, 4.72, 29.63], [2.64, 4.7, 29.14], [4.25, 5.59, 28.24], [4.04, 3.75, 27.23], [3.1, 6.3, 26.67], [1.44, 5.55, 25.84], [0.57, 4.17, 24.57]], "relaxed_positions_A": [[4.18, 5.84, 6.81], [5.26, 7.99, 7.49], [5.23, 3.91, 7.53], [3.98, 2.04, 6.97], [1.39, 3.85, 9.01], [2.83, 5.94, 8.98], [2.82, 1.95, 9.03], [1.42, 0.02, 9.2], [4.22, 1.86, 10.99], [5.63, 3.96, 11.13], [5.64, 7.96, 11.12], [4.2, 6.05, 11.16], [1.41, 7.88, 13.01], [2.83, 1.95, 13.1], [2.83, 5.96, 13.1], [1.41, 4.05, 13.19], [4.24, 5.88, 15.01], [5.66, 7.98, 15.1], [0.0, 3.97, 15.1], [4.24, 2.05, 15.19], [1.41, 3.89, 17.02], [2.83, 5.98, 17.11], [2.83, 1.97, 17.11], [1.41, 0.06, 17.2], [4.21, 1.87, 19.07], [5.64, 3.95, 19.11], [0.0, 8.01, 19.11], [4.27, 6.08, 19.17], [1.37, 7.88, 21.06], [2.8, 1.93, 21.21], [2.87, 6.03, 21.08], [1.49, 4.1, 21.14], [3.91, 5.78, 23.14], [5.59, 7.66, 23.16], [5.58, 4.19, 22.87], [4.56, 2.06, 23.1], [4.72, 7.27, 43.59], [0.49, 0.24, 42.57], [0.44, 6.3, 41.7], [5.09, 0.99, 41.02], [3.38, 0.19, 40.14], [1.69, 7.41, 39.23], [4.52, 7.4, 38.67], [0.54, 0.2, 37.76], [0.31, 6.39, 36.81], [5.02, 1.04, 36.32], [3.37, 0.2, 35.37], [1.71, 7.38, 34.42], [4.54, 7.38, 33.92], [0.54, 0.2, 32.98], [0.31, 6.39, 32.03], [5.02, 1.04, 31.54], [3.37, 0.2, 30.59], [1.71, 7.38, 29.62], [4.52, 7.43, 29.1], [0.56, 0.2, 28.14], [0.27, 6.33, 27.25], [5.15, 1.04, 26.63], [3.21, 0.15, 25.53], [1.3, 7.2, 24.76], [0.95, 1.92, 43.59], [2.38, 2.91, 42.57], [2.32, 0.95, 41.7], [1.32, 3.66, 41.02], [5.26, 2.87, 40.14], [3.58, 2.06, 39.23], [0.75, 2.05, 38.67], [2.43, 2.87, 37.76], [2.19, 1.04, 36.81], [1.25, 3.71, 36.32], [5.25, 2.87, 35.37], [3.6, 2.03, 34.42], [0.77, 2.04, 33.92], [2.43, 2.87, 32.98], [2.19, 1.04, 32.03], [1.25, 3.71, 31.54], [5.25, 2.87, 30.59], [3.6, 2.04, 29.67], [0.75, 2.04, 29.13], [2.45, 2.84, 28.24], [2.24, 1.03, 27.23], [1.28, 3.75, 26.86], [5.33, 2.89, 25.97], [3.9, 2.5, 24.57], [2.84, 4.59, 43.59], [4.27, 5.59, 42.57], [4.21, 3.62, 41.7], [3.21, 6.34, 41.02], [1.49, 5.54, 40.14], [5.46, 4.73, 39.23], [2.64, 4.73, 38.67], [4.31, 5.55, 37.76], [4.08, 3.71, 36.81], [3.14, 6.38, 36.32], [1.48, 5.55, 35.37], [5.49, 4.71, 34.42], [2.66, 4.71, 33.92], [4.31, 5.55, 32.98], [4.08, 3.71, 32.03], [3.14, 6.38, 31.54], [1.48, 5.55, 30.59], [5.46, 4.73, 29.66], [2.65, 4.7, 29.16], [4.27, 5.58, 28.22], [4.08, 3.73, 27.26], [3.12, 6.3, 26.66], [1.47, 5.53, 25.82], [0.54, 4.19, 24.57]], "largest_force_eV_per_A": 0.037}, "notes_on_the_results": {"warnings": ["In r²SCAN's narrower gaps the two crystals' bands overlap, so charge that passes between them may make the offsets too small."]}, "run_times": ["structure search with the learned potential PET-MAD and D3 (108 atoms): 198 s on 16 vCPUs (Intel Xeon).", "r²SCAN+rVV10 potentials and edges of a bulk crystal in our DFT code, 2 runs (4 to 6 atoms): 5 to 6 s each on 16 vCPUs (AMD EPYC, Intel Xeon).", "HSE06 band edges of a bulk crystal in our DFT code, 2 runs (4 to 6 atoms): 5 to 7 s each on 16 vCPUs (AMD EPYC).", "r²SCAN+rVV10 relaxation of a slab in our DFT code, 3 runs (36 to 108 atoms): 47 to 228 s each on 16 vCPUs (AMD EPYC).", "r²SCAN+rVV10 single point of a slab in our DFT code, 3 runs (36 to 108 atoms): 26 to 129 s each on 16 vCPUs (AMD EPYC)."]}